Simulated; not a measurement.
{"material": "Pm-3n Mo₃Ga(110) on F-43m ZnSe(110)", "family": "metals on semiconductors and insulators", "design": {"substrate": "ZnSe", "film": "Mo3Ga", "fit": 1}, "method": "One abrupt interface between two stoichiometric slabs in vacuum, at 0 K, with the film strained to the substrate. Indices are on the axes of each space group's standard setting. Each crystal was relaxed beforehand in r²SCAN+rVV10 in VASP. The learned potential PET-MAD ranked its faces and endings, and with D3 chose the arrangement, and but for magnetic metals and some other magnets set the film's thinning and inner displacements and each slab's far face, which DFT holds as they are. r²SCAN+rVV10 in our DFT code (PAW, 480 eV, dipole correction) relaxed up to 6 Å on each side of the interface, and the same atoms of each slab alone, for up to three pairs of endings. The values are those of the pair with the highest work of separation less the cost of its two cuts, which is the potential's less what the bare slabs gain in DFT. Band edges are those of the unstrained bulk crystals in HSE06, plus any spin–orbit shift from r²SCAN in VASP, lined up by the atoms' potentials in each slab's middle, and followed to the interface along any field there.", "check_against_measurements": {"summary": "The barriers were compared with published measurements on 249 pairs, whatever face was measured and with a pair's two barriers related by its measured gap, and were 0.45 eV off for electrons and 0.53 for holes (root mean square), with the largest misses on wide gaps. Their differences between two substrates under one metal beat predicting none, though for electrons only narrowly without the gaps of over 5 eV, but those between two metals on one substrate didn't: they were 0.44 eV off against 0.38, though 70% of those measured at 0.2 eV or more had the right sign. The works were compared with those of 62 pairs, mostly from liquid drops on ceramics or glass and then raised by 28% (the median by which the solid metals' calculated surface energies exceed their liquids' measured surface tensions), and were 0.76 J/m² too high on average, most of all on nitrides, SiC and diamond, and their differences were worse than predicting none (1.04 against 0.54 J/m²). The dipole is unchecked. Where two metals' barriers were calculated to differ by 0.65 eV or more, the measured difference was typically a third of that, so a ranking of metals is the calculation's, and may not hold in real contacts. The 25 electron barriers that were calculated at 0.6 eV or less, with 1.5 eV or more for holes, were 0.5 eV too low on average. About a fifth of the library was added after this comparison: most of its magnets, ordered alloys and semimetals, every crystal of over 24 atoms, and those with Pr, Nd or a noble gas. Eleven electron barriers with those metals, seven of them Cr's, were then 0.77 eV off, or 0.43 without Cr on BN, which was 2.2 eV too low. Three more were stopped unfinished.", "properties": {"electron barrier": {"bar": "missed, with an error in a change of substrate of 0.63 eV, against a bar of 0.40 and 1.31 for predicting no change", "least_change_taken_as_resolved": "0.65 eV"}, "hole barrier": {"bar": "missed, with an error in a change of substrate of 0.80 eV, against a bar of 0.40 and 1.71 for predicting no change", "least_change_taken_as_resolved": "0.8 eV"}}, "failed": {"a barrier's change between two metals on one substrate": "an error of 0.44 eV, against a bar of 0.40 and 0.38 for predicting no change", "work of separation": "an error in a change of 1.04 J/m², against a bar of 0.45 and 0.54 for predicting no change"}}, "known_limit": "Against measurements of liquid metals on crystals with a gap, this method's works of separation did worse than predicting no change. They are those of ideal, clean faces, and can be many times the measured ones, above all on diamond, SiC and nitrides. Our DFT code often warns that a k-mesh, which is shifted off Γ, lacks the crystal's symmetry. For 107 bulk crystals with that warning, the HSE06 gaps were within 0.1 eV of VASP's. Its effect on the slabs is untested.", "warnings": ["Nothing tests how far the two crystals would react in time, or whether this interface could be grown. Other faces, endings or oxygen contents can give very different values."], "caution": "Some of these results are doubtful; see the notes after them.", "substrate": {"formula": "ZnSe", "space_group": "F-43m", "lattice_lengths_A": [5.645, 5.645, 5.645], "face": "(110)", "cells_in_the_ending": 1, "outer_planes_before_relaxing": "ZnSe, ZnSe at 2.0 Å", "on_the_relaxed_bare_face": "each element's outermost atom lies at a depth of 0.0 Å for Se and 0.6 Å for Zn", "hse06_gap_eV": 2.34, "r2scan_rvv10_gap_without_spin_orbit_coupling_eV": 1.87, "spin_orbit_coupling_included": true, "bare_ionisation_energy_eV": 6.18, "bare_electron_affinity_eV": 3.83}, "film": {"formula": "Mo3Ga", "space_group": "Pm-3n", "lattice_lengths_A": [4.935, 4.935, 4.935], "face": "(110)", "cells_in_the_ending": 1, "outer_planes_before_relaxing": "Mo₂, Mo₂ at 0.9 Å, Mo₂ at 1.7 Å, Ga₂ at 2.6 Å", "on_the_relaxed_bare_face": "each element's outermost atom lies at a depth of 0.0 Å for Mo and 2.6 Å for Ga", "note": "The lattice lengths are the unstrained crystal's, and the bare levels the strained film's.", "bare_work_function_eV": 4.03}, "fit": "2 cells of Mo₃Ga(110) on 3 of ZnSe(110), with [1-10] along [1-1-2], in 67.6 Å² and 124 atoms; the film is strained by −0.9% and −0.9% in the plane and +0.8% along its normal", "values": {"electron_barrier_eV": 0.85, "hole_barrier_eV": 1.49, "work_of_separation_J_per_m2": 2.29, "shortest_distance_across_A": 2.52, "interface_dipole_eV": -0.65}, "standard_errors": {}, "definitions": {"electron_barrier_eV": "The substrate's conduction edge less the Fermi level.", "hole_barrier_eV": "The Fermi level less the substrate's valence edge.", "work_of_separation_J_per_m2": "The energy to part the interface into two relaxed slabs, with the film still strained.", "shortest_distance_across_A": "The shortest distance between an atom of the substrate and one of the film.", "interface_dipole_eV": "How far joining raises the film's levels against the substrate's, from where a common vacuum level puts them."}, "search": ["the learned potential PET-MAD, with D3's dispersion, relaxed 32 placings of 3 pairs of endings, and has a work of separation of 2.46 J/m² for this one", "ZnSe ends, before relaxing and in one cell of its face, in ZnSe, ZnSe at 2.0 Å", "Mo₃Ga ends, before relaxing and in one cell of its face, in Mo₂, Mo₂ at 0.9 Å, Mo₂ at 1.7 Å, Ga₂ at 2.6 Å"], "other_endings": ["in the same DFT with Mo₃Ga ending in Ga, Mo₂ at 0.9 Å, Mo₂ at 1.7 Å, Mo₂ at 2.6 Å (the cut goes through a plane of Ga₂, and leaves it partly filled, with Ga), which ranks 0.86 J/m² behind: electron barrier 0.91 eV, hole barrier 1.43 eV, dipole −0.06 eV and work of separation 1.43 J/m², with a bare work function of 4.68 eV for Mo₃Ga and Ga–Se nearest across (its joined cell's furthest atom, of Zn, moved 1.52 Å; less sure, for a rearranged joined cell and the start of a reaction or of mixing)", "in the same DFT with Mo₃Ga ending in Ga₂, Mo₂ at 0.9 Å, Mo₂ at 1.7 Å, Mo₂ at 2.6 Å, which ranks 1.39 J/m² behind: electron barrier 0.63 eV, hole barrier 1.71 eV, dipole +0.14 eV and work of separation 0.94 J/m², with a bare work function of 4.61 eV for Mo₃Ga and Ga–Se nearest across (its joined cell's furthest atom, of Zn, moved 1.15 Å; less sure, for the start of a reaction or of mixing)"], "bonding": "shortest distance across 2.52 Å (Mo–Se, the film's atom first); contacts within 1.17 times their covalent radii and 0.7 Å of both atoms' shortest: Mo–Se 14.8 per nm² at 2.52–2.88 Å, Mo–Zn 26.6 per nm² at 2.53–3.06 Å", "structure": {"cell_A": [[3.991, 5.645, 0.0], [-7.983, 5.645, 0.0], [0.0, 0.0, 46.08]], "symbols": "Zn Se Zn Se Zn Se Zn Se Zn Se Zn Se Zn Se Zn Se Zn Se Zn Se Zn Se Zn Se Zn Se Zn Se Zn Se Zn Se Zn Se Zn Se Zn Se Zn Se Zn Se Zn Se Zn Se Zn Se Zn Se Zn Se Zn Se Zn Se Zn Se Zn Se Ga Ga Mo Mo Mo Mo Mo Mo Ga Ga Mo Mo Mo Mo Mo Mo Ga Ga Mo Mo Mo Mo Mo Mo Ga Ga Mo Mo Mo Mo Mo Mo Ga Ga Mo Mo Mo Mo Mo Mo Ga Ga Mo Mo Mo Mo Mo Mo Ga Ga Mo Mo Mo Mo Mo Mo Ga Ga Mo Mo Mo Mo Mo Mo", "substrate_atoms": 60, "positions_from_the_learned_potential_A": [[-2.0, 8.88, 7.42], [-3.99, 4.36, 6.79], [-3.99, 5.63, 8.86], [-2.0, 7.05, 8.96], [-1.99, 8.48, 10.96], [-3.99, 9.9, 10.91], [-3.99, 5.64, 12.93], [-2.0, 7.06, 12.93], [-2.0, 8.47, 14.92], [-3.99, 9.88, 14.92], [-3.99, 5.64, 16.92], [-2.0, 7.06, 16.92], [-2.0, 8.47, 18.92], [-3.99, 9.88, 18.92], [-3.98, 5.59, 21.0], [-2.01, 7.06, 20.93], [-1.87, 8.46, 22.88], [-3.91, 9.76, 23.04], [-5.39, 5.67, 25.39], [-1.44, 7.21, 25.37], [1.99, 3.24, 7.42], [-3.99, 10.0, 6.79], [-3.99, 11.28, 8.86], [-5.99, 7.05, 8.96], [2.0, 2.83, 10.96], [0.0, 4.25, 10.91], [0.0, 0.0, 12.93], [-5.99, 7.06, 12.93], [2.0, 2.82, 14.92], [0.0, 4.23, 14.92], [0.0, 0.0, 16.92], [-5.99, 7.06, 16.92], [2.0, 2.82, 18.92], [0.0, 4.23, 18.92], [-3.98, 11.22, 20.98], [-5.99, 6.99, 20.87], [1.91, 3.11, 22.46], [-0.03, 4.46, 22.91], [2.71, 4.47, 25.44], [-6.23, 7.74, 24.73], [-2.0, 3.24, 7.42], [-0.0, 4.36, 6.79], [0.0, 5.63, 8.86], [2.0, 7.05, 8.96], [-1.99, 2.83, 10.96], [-3.99, 4.25, 10.91], [0.0, 5.64, 12.93], [-2.0, 1.41, 12.93], [-2.0, 2.82, 14.92], [-3.99, 4.23, 14.92], [0.0, 5.64, 16.92], [2.0, 7.06, 16.92], [-2.0, 2.82, 18.92], [-3.99, 4.23, 18.92], [-0.02, 5.68, 20.86], [2.01, 7.02, 20.83], [-1.92, 3.05, 22.55], [-3.95, 4.28, 23.17], [-1.4, 3.27, 25.45], [-1.59, 1.14, 24.24], [-1.44, 7.25, 39.29], [-5.4, 5.89, 39.29], [-3.86, 8.06, 38.48], [-2.98, 5.08, 38.48], [-1.43, 9.39, 37.57], [-3.42, 10.8, 37.57], [-4.88, 6.62, 36.77], [-1.96, 6.52, 36.77], [-3.42, 4.45, 35.86], [-3.42, 8.69, 35.86], [-5.92, 5.16, 35.01], [-0.93, 7.99, 35.01], [-3.42, 6.57, 34.13], [-5.42, 7.98, 34.13], [-2.93, 9.39, 33.26], [-3.92, 3.75, 33.26], [-1.43, 7.28, 32.37], [-5.42, 5.87, 32.38], [-3.94, 7.97, 31.51], [-2.92, 5.17, 31.5], [-1.43, 9.4, 30.62], [-3.43, 10.81, 30.63], [-4.92, 6.56, 29.76], [-1.94, 6.57, 29.76], [-3.44, 4.43, 28.89], [-3.42, 8.7, 28.92], [-5.96, 5.12, 27.94], [-0.92, 8.02, 27.95], [-3.43, 6.57, 27.24], [-5.39, 7.97, 27.19], [-2.9, 9.18, 26.31], [-3.86, 3.83, 26.27], [2.55, 4.43, 39.29], [-1.41, 3.06, 39.29], [0.13, 5.24, 38.48], [1.01, 2.26, 38.48], [2.56, 6.57, 37.57], [0.57, 7.98, 37.57], [-0.89, 3.8, 36.77], [2.03, 3.7, 36.77], [0.57, 1.63, 35.86], [0.57, 5.87, 35.86], [-1.93, 2.34, 35.01], [3.06, 5.16, 35.01], [0.57, 3.75, 34.13], [-1.43, 5.16, 34.13], [1.06, 6.57, 33.26], [0.07, 0.93, 33.26], [2.56, 4.46, 32.37], [-1.43, 3.04, 32.38], [0.06, 5.15, 31.51], [1.07, 2.35, 31.51], [2.57, 6.57, 30.63], [0.57, 7.99, 30.64], [-0.92, 3.76, 29.76], [2.07, 3.75, 29.75], [0.57, 1.62, 28.89], [0.58, 5.9, 28.93], [-1.94, 2.31, 27.97], [3.08, 5.17, 27.97], [0.57, 3.79, 27.26], [-1.42, 5.18, 27.23], [0.97, 6.49, 26.3], [0.03, 1.12, 26.29]], "relaxed_positions_A": [[-2.0, 8.88, 7.42], [-3.99, 4.36, 6.79], [-3.99, 5.63, 8.86], [-2.0, 7.05, 8.96], [-1.99, 8.48, 10.96], [-3.99, 9.9, 10.91], [-3.99, 5.64, 12.93], [-2.0, 7.06, 12.93], [-2.0, 8.47, 14.92], [-3.99, 9.88, 14.92], [-3.99, 5.64, 16.92], [-2.0, 7.06, 16.92], [-2.0, 8.47, 18.92], [-3.99, 9.88, 18.92], [-3.98, 5.57, 21.01], [-2.01, 7.04, 20.9], [-1.86, 8.47, 22.83], [-3.89, 9.78, 23.05], [-5.33, 5.66, 25.39], [-1.46, 7.22, 25.38], [1.99, 3.24, 7.42], [-3.99, 10.0, 6.79], [-3.99, 11.28, 8.86], [-5.99, 7.05, 8.96], [2.0, 2.83, 10.96], [0.0, 4.25, 10.91], [0.0, 0.0, 12.93], [-5.99, 7.06, 12.93], [2.0, 2.82, 14.92], [0.0, 4.23, 14.92], [0.0, 0.0, 16.92], [-5.99, 7.06, 16.92], [2.0, 2.82, 18.92], [0.0, 4.23, 18.92], [-3.95, 11.21, 21.0], [-5.98, 7.0, 20.87], [1.94, 3.1, 22.51], [-0.02, 4.43, 22.91], [2.68, 4.45, 25.5], [-6.23, 7.68, 24.75], [-2.0, 3.24, 7.42], [-0.0, 4.36, 6.79], [0.0, 5.63, 8.86], [2.0, 7.05, 8.96], [-1.99, 2.83, 10.96], [-3.99, 4.25, 10.91], [0.0, 5.64, 12.93], [-2.0, 1.41, 12.93], [-2.0, 2.82, 14.92], [-3.99, 4.23, 14.92], [0.0, 5.64, 16.92], [2.0, 7.06, 16.92], [-2.0, 2.82, 18.92], [-3.99, 4.23, 18.92], [-0.02, 5.67, 20.87], [2.03, 6.99, 20.8], [-1.92, 3.02, 22.53], [-3.93, 4.25, 23.11], [-1.42, 3.34, 25.46], [-1.66, 1.15, 24.27], [-1.45, 7.27, 39.36], [-5.41, 5.9, 39.37], [-3.87, 8.08, 38.56], [-2.99, 5.1, 38.56], [-1.43, 9.41, 37.65], [-3.43, 10.82, 37.65], [-4.89, 6.64, 36.84], [-1.97, 6.54, 36.84], [-3.43, 4.47, 35.94], [-3.43, 8.71, 35.94], [-5.93, 5.18, 35.08], [-0.93, 8.0, 35.08], [-3.43, 6.59, 34.21], [-5.43, 8.0, 34.21], [-2.93, 9.41, 33.33], [-3.93, 3.77, 33.33], [-1.44, 7.3, 32.45], [-5.43, 5.88, 32.45], [-3.94, 7.99, 31.57], [-2.93, 5.19, 31.57], [-1.44, 9.42, 30.68], [-3.43, 10.83, 30.69], [-4.93, 6.6, 29.83], [-1.96, 6.58, 29.82], [-3.46, 4.45, 28.95], [-3.43, 8.73, 28.95], [-5.96, 5.17, 27.99], [-0.93, 8.02, 28.04], [-3.47, 6.59, 27.29], [-5.41, 8.0, 27.23], [-2.87, 9.26, 26.34], [-3.91, 3.8, 26.36], [2.55, 4.45, 39.36], [-1.41, 3.08, 39.37], [0.12, 5.26, 38.56], [1.01, 2.28, 38.56], [2.56, 6.59, 37.65], [0.56, 8.0, 37.65], [-0.9, 3.82, 36.84], [2.02, 3.72, 36.84], [0.56, 1.65, 35.94], [0.56, 5.88, 35.94], [-1.94, 2.35, 35.08], [3.06, 5.18, 35.08], [0.56, 3.77, 34.21], [-1.44, 5.18, 34.21], [1.06, 6.59, 33.33], [0.06, 0.95, 33.33], [2.55, 4.47, 32.45], [-1.44, 3.06, 32.45], [0.05, 5.17, 31.58], [1.07, 2.37, 31.57], [2.56, 6.59, 30.69], [0.56, 8.01, 30.7], [-0.94, 3.77, 29.83], [2.07, 3.77, 29.81], [0.56, 1.64, 28.95], [0.57, 5.9, 28.99], [-1.94, 2.34, 28.03], [3.06, 5.2, 28.03], [0.53, 3.8, 27.32], [-1.44, 5.19, 27.29], [0.98, 6.54, 26.37], [-0.04, 1.15, 26.31]], "largest_force_eV_per_A": 0.064}, "notes_on_the_results": {"warnings": ["The joined cell has rearranged, moving an atom of Zn in ZnSe by 2.8 Å, and another search could end elsewhere.", "The crystals have begun to react or mix, and the values include that. These atoms have lost at least half of their shortest bonds to their own crystal, and are bonded to the other: 1 Se of ZnSe (from Zn to Mo)."]}, "run_times": ["structure search with the learned potential PET-MAD and D3 (124 atoms): 271 s on 16 vCPUs (AMD EPYC).", "r²SCAN+rVV10 potentials and edges of a bulk crystal in our DFT code (2 atoms): 5 s on 16 vCPUs (Intel Xeon).", "HSE06 band edges of a bulk crystal in our DFT code (2 atoms): 6 s on 16 vCPUs (AMD EPYC).", "r²SCAN+rVV10 relaxation of a slab in our DFT code, 7 runs (60 to 124 atoms): 19 to 518 s each on 16 vCPUs (AMD EPYC, Intel Xeon).", "r²SCAN+rVV10 single point of a slab in our DFT code, 3 runs (124 atoms): 367 to 465 s each on 60 vCPUs (AMD EPYC, Intel Xeon).", "r²SCAN+rVV10 single point of a slab in our DFT code, 4 runs (60 to 64 atoms): 55 to 144 s each on 16 vCPUs (AMD EPYC, Intel Xeon)."]}